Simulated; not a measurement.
{"title": "Diffusion of I through OsAl, as an interstitial", "series": ["I in intermetallic compounds, between the sites", "Light impurities in OsAl, between the sites"], "method": "Plane-wave PAW DFT in VASP 6.6.1, in a neutral periodic cell of the ideal crystal, of fixed size, with no spin–orbit coupling. The supercells have no spin, though PBEsol tested the guest's main structures for a moment. The learned potentials PET-MAD-S 1.6 and PET-OMat-S 1.0 proposed structures and shaped the optimiser's steps, and give none of the values. r²SCAN relaxed them with quicker settings: a coarse 2×2×2 k-mesh, a smearing of 0.2 eV, a cutoff of 400 eV, and softer PAW datasets, some with fewer semicore shells. Those also gave the guest's force constants, by central differences with the host held still. Its final energies are single points at 500 eV, with the recommended or harder datasets, on a 5×5×5 mesh in the coarse mesh's density (Harris's energy), extrapolated from a smearing of 0.1 eV to none. For those each structure was given any symmetry that it had within 0.1 Å, and stretched to those datasets' lattice, which was relaxed at 800 eV. r²SCAN+rVV10, PBEsol and RPBE gave single points at those structures on the coarse mesh, stretched to each one's own lattice (for r²SCAN+rVV10 only to first order, by the pressure), and take r²SCAN's correction for the mesh and its force constants. Each relaxed its own gases and elements.", "search": "Between them the potentials found 47 forms and tried 228 paths. r²SCAN's runs on those that could matter numbered 64 for single points, 8 for relaxations and 1 for searches for saddles. Each new saddle that converged was followed down to its ends. Twenty random cases were searched again, harder and from another seed but with the same potentials. They gave no path that was over 0.02 eV (1%) lower. The guest may push out a host atom that stays near, but the crystal has no other defect. In a real film, grain boundaries are often much faster than the lattice.", "definitions": "A migration barrier is the highest saddle of the lowest path found on which the guest can travel without end in those directions, over its lowest form. Directions are on the conventional cell's three axes. The diffusivity is a lone interstitial's, from harmonic transition-state theory for each hop found, summed over the crystal's network of them. It counts only the guest's own vibrations, and leaves out the host's, tunnelling, recrossing, expansion, melting and changes of phase. The theory fails where a barrier is under a few kT, and an error of 0.1 eV is 0.75 decades at 400 °C. The activation energy and D₀ are those of the tangent to ln D against 1/kT. The permeability is the interstitials' steady flux times a film's thickness, with 1 bar of each named gas on one side and no guest on the other. It assumes a dilute solution, surfaces in equilibrium with the gases, and that no compound of the guest forms, so under a reactive gas it's only a coefficient, to be scaled down to the guest's real activity. A relaxation volume is the defect's swelling of the crystal at a fixed shape: the rise in the cell's pressure times its volume, over the bulk modulus for an even scaling of the perfect crystal. A free crystal's can differ much where the crystal is anisotropic or its atoms shift under pressure, and a small one even in sign. The strain energy is roughly what the even swelling would release, and hasn't been taken off.", "known_errors": "We found no sound measurement for this sort of guest and host, so these values are unchecked. In tests, a still finer mesh moved barriers by up to 0.04 eV (3%) in eight cases, harder datasets at 600 eV by up to 0.01 eV (1%) in six, and a self-consistent density by as much in five. The fine mesh's own correction can be 0.2 eV (about 10%), so the path that the coarse one chose may not be quite the lowest. The cell's size wasn't tested. Relaxation volumes come from the coarse mesh, and were up to 12% off for five interstitials, and probably about 20% for copper's vacancy, though one doubtful test gave 50%. A hop that seemed to lie well under the highest had only one single point, which can miss its top.", "doubts": ["Some of these results are doubtful; see the notes after them."], "host": {"name": "OsAl", "structure": "CsCl type", "space_group": "Pm-3m (221)", "r²SCAN lattice constants, Å": [2.998, 2.998, 2.998], "r²SCAN bulk modulus, under a uniform stretch with no relaxation, GPa": 260, "supercell": "108 sites, about 13 Å or more from their images", "formation energy, eV per atom": {"r²SCAN": -0.48, "r²SCAN+rVV10": -0.46, "PBEsol": -0.37, "RPBE": -0.39}, "r²SCAN mean Bader charges, e": {"Os": -2.2, "Al": 2.2}}, "traps": "In r²SCAN, the Al vacancy binds this guest by 8.77 eV. That vacancy isn't a plain one: when alone a host atom takes another element's site. In r²SCAN, the Os vacancy binds this guest by 7.46 eV. With vacancies in equilibrium, r²SCAN has at most about 10^-44 of the guests as interstitials at 400 °C. So a measured diffusivity would be that much lower, unless the guest moves faster with vacancies, which wasn't calculated. Such traps lower the effective diffusivity, but not the steady permeation by interstitials.", "values": {"migration barrier in all three dimensions, eV": {"static": {"r²SCAN": 1.18, "r²SCAN+rVV10": 1.24, "PBEsol": 1.22, "RPBE": 0.91}, "with zero-point energies": {"r²SCAN": 1.18, "r²SCAN+rVV10": 1.24, "PBEsol": 1.21, "RPBE": 0.91}}, "agreement": "r²SCAN, r²SCAN+rVV10, PBEsol and RPBE put the lowest static barrier from 0.91 to 1.24 eV, a spread of 28% of r²SCAN's value.", "diffusivity": {"log₁₀ D, with D in m²/s": {"100 °C": {"r²SCAN": -23.5, "r²SCAN+rVV10": -24.2, "PBEsol": -23.9, "RPBE": -19.8}, "400 °C": {"r²SCAN": -16.4, "r²SCAN+rVV10": -16.8, "PBEsol": -16.6, "RPBE": -14.3}, "800 °C": {"r²SCAN": -13.1, "r²SCAN+rVV10": -13.3, "PBEsol": -13.2, "RPBE": -11.8}}, "activation energy at 400 °C, eV": {"r²SCAN": 1.18, "r²SCAN+rVV10": 1.24, "PBEsol": 1.22, "RPBE": 0.91}, "log₁₀ D₀ at 400 °C, with D₀ in m²/s": {"r²SCAN": -7.5, "r²SCAN+rVV10": -7.5, "PBEsol": -7.5, "RPBE": -7.5}}, "log₁₀ of the permeability, in atoms m⁻¹ s⁻¹": {"under I₂": {"100 °C": {"r²SCAN": -140.2, "r²SCAN+rVV10": -137.9, "PBEsol": -130.5, "RPBE": -133.4}, "400 °C": {"r²SCAN": -70.2, "r²SCAN+rVV10": -68.9, "PBEsol": -64.8, "RPBE": -66.4}, "800 °C": {"r²SCAN": -37.7, "r²SCAN+rVV10": -36.9, "PBEsol": -34.3, "RPBE": -35.3}}, "under HI and H₂": {"100 °C": {"r²SCAN": -141.9, "r²SCAN+rVV10": -139.5, "PBEsol": -132.3, "RPBE": -134.6}, "400 °C": {"r²SCAN": -71.4, "r²SCAN+rVV10": -70.0, "PBEsol": -66.0, "RPBE": -67.3}, "800 °C": {"r²SCAN": -38.5, "r²SCAN+rVV10": -37.7, "PBEsol": -35.2, "RPBE": -36.0}}}}, "the lowest form, in r²SCAN": {"form": "The guest is on a site of Al, 0.06 Å from its centre. Site with no atom of its own within 0.7 Å: Al (3.1 Å from the guest). An atom of Al (3.3 Å from the guest) lies off the sites, or shares one. An atom of Al (3.3 Å from the guest) lies off the sites, or shares one.", "guest's nearest atoms' distances, Å": {"Os": [2.56, 2.56, 2.58, 2.58, 2.59, 2.59, 2.7, 2.7], "Al": [3.05, 3.12, 3.12, 3.12, 3.12, 3.31, 3.31]}, "guest's Bader charge, e": 0.25, "guest's Bader volume, Å³": 15.4, "quanta of the guest's vibrations, meV": [22, 25, 27], "relaxation volume, Å³": 29.6, "strain energy of the fixed cell, eV": 0.49, "atoms around the guest (x y z from it, Å)": "Os -1.41 -1.41 1.61; Os 1.41 1.41 1.61; Os -1.50 -1.50 -1.45; Os 1.50 1.50 -1.45; Os -1.50 1.50 -1.48; Os 1.50 -1.50 -1.48; Os 1.67 -1.67 1.31; Os -1.67 1.67 1.31; Al 0.00 0.00 -3.05; Al -3.12 -0.03 0.04; Al -0.03 -3.12 0.04; Al 0.03 3.12 0.04; Al 3.12 0.03 0.04; Al 0.75 -0.75 3.14; Al -0.75 0.75 3.14"}, "the highest saddle for travel in all three dimensions, in r²SCAN": {"on a hop in which": "the guest moves 1.55 Å and an atom of Os moves 1.36 Å", "form": "The guest lies 1.11 Å from the nearest site, which is one of Os. Site with no atom of its own within 0.7 Å: Os (1.1 Å from the guest). An atom of Os (2.3 Å from the guest) lies off the sites, or shares one.", "guest's nearest atoms' distances, Å": {"Os": [2.33, 2.48, 2.5], "Al": [2.38, 2.38, 2.94, 2.94, 2.99, 2.99]}, "guest's Bader charge, e": -0.63, "guest's Bader volume, Å³": 19.2, "quanta of the guest's vibrations, meV": [24, 26, 36], "relaxation volume, Å³": 36.7, "strain energy of the fixed cell, eV": 0.75, "atoms around the guest (x y z from it, Å)": "Os 0.00 1.80 1.48; Al 1.97 -0.92 -0.97; Al -1.97 -0.92 -0.97; Os 0.00 -2.36 0.76; Os 0.00 0.78 -2.37; Al -1.58 -0.75 2.37; Al 1.58 -0.75 2.37; Al 1.57 2.40 -0.82; Al -1.57 2.40 -0.82; Os -2.93 0.82 0.78; Os 2.93 0.82 0.78; Os 0.00 -2.22 -2.25"}, "path": {"about": "These hops can be repeated without end, with any steps between forms that differ by under 0.35 Å, which are taken to have no barrier and aren't listed. Energies here are r²SCAN's with the quicker settings, which can be 0.1 eV or more off, over form A, which is the lowest. A form with no energy wasn't fully relaxed in DFT, and its shape may be a learned potential's. A is in none of these hops, so the barrier includes their forms' height over it, and reaching them from A may cost more.", "forms": {"A": {"energy, eV": 0.0, "form": "The guest is on a site of Al, 0.06 Å from its centre. Site with no atom of its own within 0.7 Å: Al (3.1 Å from the guest). An atom of Al (3.3 Å from the guest) lies off the sites, or shares one. An atom of Al (3.3 Å from the guest) lies off the sites, or shares one.", "guest's nearest atoms' distances, Å": {"Os": [2.56, 2.56, 2.58, 2.58, 2.59, 2.59, 2.7, 2.7], "Al": [3.05, 3.12, 3.12, 3.12, 3.12, 3.31, 3.31]}}, "B": {"energy, eV": 0.64, "form": "The guest lies 0.74 Å from the nearest site, which is one of Os. Sites with no atom of their own within 0.7 Å: Os (0.7 Å from the guest), Al (3.3 Å from the guest). An atom of Os (2.4 Å from the guest) lies off the sites, or shares one. An atom of Al (4.1 Å from the guest) lies off the sites, or shares one.", "guest's nearest atoms' distances, Å": {"Os": [2.35, 2.55, 2.63, 2.63], "Al": [2.44, 2.67, 2.67, 2.79, 2.96]}}, "C": {"energy, eV": 0.72, "form": "The guest lies 1.5 Å from the nearest site, which is one of Al. Sites with no atom of their own within 0.7 Å: Al (1.5 Å from the guest), Al (1.5 Å from the guest). An atom of Al (2.3 Å from the guest) lies off the sites, or shares one. An atom of Al (2.3 Å from the guest) lies off the sites, or shares one.", "guest's nearest atoms' distances, Å": {"Al": [2.32, 2.32], "Os": [2.45, 2.45, 2.45, 2.45]}}}, "hops": [{"from": "B", "to": "C", "in which": "the guest moves 1.55 Å and an atom of Os moves 1.36 Å", "top, eV": 1.23}, {"from": "C", "to": "B", "in which": "the guest moves 1.55 Å and an atom of Os moves 1.36 Å", "top, eV": 1.23}]}, "notes_on_the_results": {"doubts": ["In the lowest interstitial at least one of the host's atoms has left its own site, which may take a high barrier. The values assume that such an atom stays near, though it may go off altogether and leave the guest with a vacancy.", "The fixed cell holds 0.49 eV of strain with the lowest interstitial, and in a larger one its energy would probably be lower by half of that or more.", "The fixed cell holds 0.75 eV of strain with the highest saddle, and in a larger one its energy would probably be lower by half of that or more.", "At a limiting saddle it's mostly the host's atoms that move, so its prefactor assumes a quantum of 20 meV for them."]}, "run_times": ["a perfect crystal, relaxed in r²SCAN in VASP, 4 runs (1 to 2 atoms): 27 to 137 s each on 32 vCPUs (AMD EPYC).", "a perfect crystal, relaxed in PBEsol in VASP, 3 runs (1 to 2 atoms): 27 to 79 s each on 32 vCPUs (AMD EPYC).", "a perfect crystal, relaxed in RPBE in VASP, 3 runs (1 to 2 atoms): 27 to 114 s each on 32 vCPUs (AMD EPYC, Intel Xeon).", "a perfect crystal, relaxed in r²SCAN+rVV10 in VASP, 3 runs (1 to 2 atoms): 52 to 134 s each on 32 vCPUs (AMD EPYC, Intel Xeon).", "a reference gas, relaxed in r²SCAN in VASP, with its vibrations, 3 runs (2 atoms): 191 to 381 s each on 16 vCPUs (AMD EPYC, Intel Xeon).", "a reference gas, relaxed in PBEsol in VASP, with its vibrations, 3 runs (2 atoms): 65 to 195 s each on 16 vCPUs (AMD EPYC).", "a reference gas, relaxed in RPBE in VASP, with its vibrations, 3 runs (2 atoms): 65 to 102 s each on 16 vCPUs (AMD EPYC).", "a reference gas, relaxed in r²SCAN+rVV10 in VASP, with its vibrations, 3 runs (2 atoms): 435 to 550 s each on 16 vCPUs (AMD EPYC, Intel Xeon).", "single points in r²SCAN and r²SCAN+rVV10 in VASP, with Bader charges by critic2, and r²SCAN's levels on the fine mesh, 3 runs (108 to 109 atoms): 2,619 to 4,461 s each on 32 vCPUs (AMD EPYC, Intel Xeon).", "a PBEsol single point in VASP, on the coarse mesh, 3 runs (108 to 109 atoms): 424 to 580 s each on 16 vCPUs (AMD EPYC, Intel Xeon).", "a RPBE single point in VASP, on the coarse mesh, 3 runs (108 to 109 atoms): 488 to 698 s each on 16 vCPUs (AMD EPYC).", "a search for forms and paths with the learned potential PET-MAD-S 1.6, which only proposes structures (109 atoms): 2,523 s on 8 vCPUs (AMD EPYC).", "a search for forms and paths with the learned potential PET-OMat-S 1.0, which only proposes structures (109 atoms): 1,278 s on 8 vCPUs (Intel Xeon).", "the choice of the next runs, with any further paths from the learned potential PET-MAD-S 1.6, 9 runs: 6 to 31 s each on 4 vCPUs (AMD EPYC, Intel Xeon).", "a r²SCAN single point in VASP, to screen a proposed structure, 64 runs (109 atoms): 429 to 2,173 s each on 16 vCPUs (AMD EPYC, Intel Xeon).", "a r²SCAN relaxation in VASP, with the guest's force constants, 8 runs (109 atoms): 1,551 to 6,505 s each on 32 vCPUs (AMD EPYC, Intel Xeon).", "a r²SCAN search for a saddle in VASP, with the guest's force constants and a descent to its ends (109 atoms): 7,985 s on 32 vCPUs (AMD EPYC).", "PBEsol single points in VASP, with and without spin, 2 runs (109 atoms): 1,491 to 1,546 s each on 16 vCPUs (AMD EPYC)."]}